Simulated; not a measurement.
{"reaction": "CoCp(CO)2 + SiH4 → Co(SiH3)(CO)2 + CpH", "what": "Silylation in the gas: the SiH3 of SiH4 takes the place of Cp on Co, and that leaves with its H.", "abbreviations": {"CpH": "cyclopentadiene, C5H6", "Cp": "cyclopentadienyl, C5H5"}, "about": "One reaction of two uncharged molecules in the gas. The first is a precursor for atomic layer or chemical vapour deposition, a fragment of one or the product of its earlier exchanges, and the other a co-reactant, etchant, by-product or radical that it may meet. Such reactions run where doses overlap, and are only analogues of those on a surface. The reaction was listed by rule, so the same pair may react faster in another way, and its molecules may never have been made. Each is taken as a monomer, though some, such as BH3 and many of Al's, dimerise. Formulas show which atoms are joined, and no multiple bonds.", "method": {"program": "PySCF 2.15.1, in Gaussian basis sets with density fitting. Elements beyond Kr have scalar-relativistic core potentials, and lighter ones no relativity.", "search": "The learned potential OrbMol-v2 searched each molecule's shapes, conformers and spins. It sought the path from random guesses with the bonds half made, and by drawing the free molecules together, and followed each saddle down on both sides. Isomers of one complex are taken to interconvert freely.", "structures": "The lowest few forms of each molecule and the lowest path's saddles were relaxed in ωB97X-D3(BJ), in def2-TZVP with def2-SVP on C and H. So were that path's intermediates, and the reactants' complex and the deepest one where the potential binds them by over 34 kJ/mol, in one whole spin. That functional also gave the harmonic vibrations (by finite differences), the dipoles, the Mayer bond orders and the Hirshfeld charges, whose free atoms are spherical, spin-restricted Hartree–Fock ones.", "energies": "Single points on those structures in def2-TZVPD, with no counterpoise correction. ωB97M-V is the main method, and each molecule has the spin that is lowest in it. Open shells are unrestricted, and so is a singlet saddle, pair's complex or molecule with a partly filled d shell, where ωB97X-D3(BJ) finds that lower. Those states were tested for stability only in that functional, from which the others start. The d⁰ molecules of Cr, Ru and Os were tested too, unless a doubt says otherwise, but are taken as open shells only where all four functionals prefer that by 8 kJ/mol or more, since exact exchange favours it. Other singlet molecules are restricted and untested. r²SCAN has no exact exchange, and usually puts barriers too low. Spin–orbit coupling is left out, but for the levels of free O, OH and halogen atoms, which are from separate first-order PBE0 runs in our DFT code.", "CCSD(T)": "On restricted Hartree–Fock orbitals with a frozen core, in def2-TZVPP, plus MP2's change on going to def2-QZVPP. It isn't extrapolated to a complete basis. Transition metals' outer s and p shells, and the d shells of Ga to Br and In to I, are correlated in these valence bases with no counterpoise correction, which overbinds their saddles and complexes (by up to 26 kJ/mol, or 39%, in a few tests in MP2).", "thermal_terms": "Ideal gases at 1 bar, of rigid rotors with unscaled harmonic vibrations, each in one conformer. The entropy of modes under about 100 cm⁻¹ is damped by Grimme's formula. All the methods share these terms.", "rates": "Transition-state theory from the free reactants over each saddle, with Eckart's tunnelling. That is in series with their meeting, as hard spheres 5 Å across, and with the products' parting, by detailed balance with such a meeting (or for a single product, with its falling apart at kT/h). They're forward rates, in the limit of high pressure, with any complex in a steady state. An error of 10 kJ/mol changes one eightfold at 300 °C. The shared entropies' error can be tenfold too, and isn't in the spread."}, "known_errors": ["Against measurements on small molecules, ωB97M-V missed three of our five marks. Its reaction enthalpies are off by 7 kJ/mol on average (8%) in 27 cases with no transition metal, which passed, and by 20 (24%) in 14 with one, which missed. Its 16 rates of abstraction are off threefold on average, which passed. Its 12 other rates are off twentyfold, and their changes between like cases by 106%, which missed. The worst are its only two of transition metals: Ti(NMe2)4 with NH3 is ten million times too slow, for no known reason, and Fe(CO)4 with H2, which changes spin, 20,000 times too fast. Its 20 activation energies are off by 7 kJ/mol (42%), which missed. In that order CCSD(T), which lacks that Ti case, is off by 6%, 16%, elevenfold, eightfold and 21%. Four more cases have no calculated rate. Nearly all the rates are of silanes and germanes, and none is of Mo, W, Ru, Rh or Ir, nor of an exchange between centres, a silylation, an addition to an oxo or a transfer of O.", "In 47 random cases with a rate, most of them small, a separate search from other random starts gave one over ten times higher in 1 (2%), by 300,000 times, and over ten times lower in 2.", "DFT refines only the potential's lowest saddle for a stage, unless that fails. "], "molecules": {"CoCp(CO)2": {"spin": "singlet", "reacting_bonds": ["Co–C 2.06 Å, order 0.51; summed over that group's 5 donor atoms, 2.08"], "charges_e": ["Co -0.00"], "dipole_D": 2.05, "symmetry_number": 1}, "SiH4": {"spin": "singlet", "reacting_bonds": ["H–Si 1.48 Å, order 0.96"], "dipole_D": 0.0, "symmetry_number": 12}, "Co(SiH3)(CO)2": {"spin": "triplet", "other_spins_over_it_kJ_mol": {"singlet": {"ωB97M-V": 32.1, "PW6B95-D3(BJ)": 24.6, "PBE0-D3(BJ)": 27.7, "r²SCAN-D4": -18.6}}, "reacting_bonds": ["Co–Si 2.38 Å, order 0.85"], "charges_e": ["Co +0.11"], "dipole_D": 4.18, "symmetry_number": 1}, "CpH": {"spin": "singlet", "reacting_bonds": ["H–C 1.11 Å, order 0.92"], "dipole_D": 0.49, "symmetry_number": 2}}, "reaction_enthalpy_at_298_K_kJ_mol": {"ωB97M-V": 174.1, "PW6B95-D3(BJ)": 184.4, "PBE0-D3(BJ)": 175.0, "r²SCAN-D4": 234.4, "CCSD(T)": 265.1, "range": "91.0 kJ/mol, 44% of their mean size", "signs": "agree"}, "of_which_zero_point_kJ_mol": -4.0, "reaction_entropy_at_298_K_J_mol_K": 74.5, "ωB97M-V_reaction_free_energy_at_1_bar_kJ_mol": {"100 °C": 146.7, "200 °C": 139.6, "300 °C": 132.6, "400 °C": 125.5}, "paths": [{"whole_spin": "singlet", "tries": 192, "path": "The lowest found, which DFT didn't confirm whole, so it has no rate. A lower one may exist.", "stages": [{"no_saddle_in_DFT": "The potential has one between the reactants' complex and the products' complex. DFT converged one from it, but its descents didn't reach those minima.", "electronic_energy_of_the_potentials_saddle_over_the_free_reactants_kJ_mol": {"ωB97M-V": 195.2, "PW6B95-D3(BJ)": 201.2, "PBE0-D3(BJ)": 183.2, "r²SCAN-D4": 169.3, "range": "31.9 kJ/mol, 17% of their mean size", "signs": "agree"}}], "lowest_complexes_found": [{"what": "the products' complex", "enthalpy_over_the_free_reactants_at_298_K_kJ_mol": {"ωB97M-V": 17.3, "PW6B95-D3(BJ)": 24.4, "PBE0-D3(BJ)": 3.5, "r²SCAN-D4": -9.2, "range": "33.6 kJ/mol, 247% of their mean size", "signs": "differ"}, "entropy_at_298_K_J_mol_K": -154.0, "parting": ["Co–C 2.00 Å, order 0.49; summed over that group's 5 donor atoms, 2.20", "H–Si 4.72 Å, order 0.00"], "forming": ["Co–Si 2.26 Å, order 0.79", "H–C 1.10 Å, order 0.95"], "other_bonds_between_the_two": ["C–Si 2.67 Å, order 0.14"], "charge_on_the_first_reactants_atoms_e": 0.04}]}, {"whole_spin": "triplet", "tries": 128, "path": "The lowest found. A lower one may exist.", "stages": [{"saddle_between": "the reactants' complex and the products' complex, by descents on the potential, whose saddle is like this one", "imaginary_mode_cm-1": "1142i", "enthalpy_over_the_free_reactants_at_298_K_kJ_mol": {"ωB97M-V": 166.8, "PW6B95-D3(BJ)": 165.2, "PBE0-D3(BJ)": 143.8, "r²SCAN-D4": 160.1, "range": "23.0 kJ/mol, 14% of their mean size", "signs": "agree"}, "of_which_zero_point_kJ_mol": -10.3, "entropy_at_298_K_J_mol_K": -108.4, "parting": ["Co–C 2.13 Å, order 0.40; summed over that group's 5 donor atoms, 1.12", "H–Si 2.05 Å, order 0.26"], "forming": ["Co–Si 2.36 Å, order 0.70", "H–C 1.47 Å, order 0.38"], "other_bonds_between_the_two": ["Co–H 1.60 Å, order 0.33"], "charge_on_the_first_reactants_atoms_e": 0.11, "spin_on_them": 1.98, "structure_Å": "Co 0.00 0.00 0.00; C 0.62 1.02 -1.93; H 0.26 0.84 -2.95; C 1.66 0.19 -1.32; H 1.99 -0.78 -1.68; C 2.26 0.94 -0.29; H 3.06 0.60 0.37; C 1.68 2.26 -0.31; H 1.93 3.06 0.40; C 0.76 2.35 -1.33; H 0.14 3.21 -1.57; C -0.02 -0.02 1.88; O -0.16 0.02 3.00; C -0.42 -1.81 -0.33; O -0.73 -2.88 -0.55; Si -2.26 0.68 -0.01; H -2.39 2.09 0.46; H -3.00 -0.16 0.97; H -0.66 0.68 -1.29; H -3.07 0.61 -1.26"}]}], "rates": {"whole_spin": "triplet", "°C": [100, 200, 300, 400], "log10_rate_constant_cm3_per_molecule_and_s": {"ωB97M-V": [-35.6, -30.5, -27.2, -24.9], "PW6B95-D3(BJ)": [-35.3, -30.4, -27.1, -24.8], "PBE0-D3(BJ)": [-32.3, -28.0, -25.1, -23.1], "r²SCAN-D4": [-38.5, -31.5, -27.1, -24.5], "range": [6.2, 3.5, 2.1, 1.8]}, "ωB97M-V_log10_chance_per_collision": [-26.2, -21.2, -17.9, -15.6], "ωB97M-V_limited_at_300_°C_by": "a saddle", "ωB97M-V_tunnelling_factor_at_the_highest_saddle": [1.0, 1.0, 1.0, 1.0]}, "doubts": ["Some of these results are doubtful; see the notes after them."], "notes_on_the_results": {"doubts": ["Co(SiH3)(CO)2 is lower as a singlet in r²SCAN-D4 (19 kJ/mol), but every method's values are for the triplet.", "On the potential the singlet saddle's descent towards the reactants stops in a strained form, about 127 kJ/mol over them. The way between the two wasn't sought, so the barrier may be higher.", "The rate is the triplet path's, which the reactants in their lowest spins can reach only by a change of spin. That crossing wasn't calculated, and can make it far slower."]}, "run_times": ["search over shapes, conformers and spins, with the learned potential OrbMol-v2, 4 runs (5 to 15 atoms): 13 to 104 s each on 4 vCPUs (AMD EPYC, Intel Xeon).", "ωB97X-D3(BJ) relaxations and vibrations, and single points in four functionals, in PySCF (15 atoms): 2,814 s on 8 vCPUs (AMD EPYC).", "ωB97X-D3(BJ) relaxations and vibrations, and single points in four functionals, in PySCF, 2 runs (5 to 11 atoms): 24 to 154 s each on 4 vCPUs (AMD EPYC).", "ωB97X-D3(BJ) relaxations and vibrations, and single points in four functionals, in PySCF (9 atoms): 1,371 s on 16 vCPUs (AMD EPYC).", "search for a reaction's path, with the learned potential OrbMol-v2, 4 runs (20 atoms): 452 to 1,554 s each on 16 vCPUs (AMD EPYC, Intel Xeon).", "ωB97X-D3(BJ) saddle search and vibrations, and single points in four functionals, in PySCF, 2 runs (20 atoms): 4,847 to 12,144 s each on 8 vCPUs (AMD EPYC).", "ωB97X-D3(BJ) relaxation of a complex, its vibrations, and single points in four functionals, in PySCF (20 atoms): 2,679 s on 8 vCPUs (AMD EPYC).", "CCSD(T) in a triple-zeta basis, and MP2 in that and a quadruple-zeta one, in PySCF (15 atoms): 3,223 s on 32 vCPUs (AMD EPYC).", "CCSD(T) in a triple-zeta basis, and MP2 in that and a quadruple-zeta one, in PySCF (5 atoms): 38 s on 4 vCPUs (AMD EPYC).", "CCSD(T) in a triple-zeta basis, and MP2 in that and a quadruple-zeta one, in PySCF (9 atoms): 6,191 s on 16 vCPUs (AMD EPYC).", "CCSD(T) in a triple-zeta basis, and MP2 in that and a quadruple-zeta one, in PySCF (11 atoms): 295 s on 8 vCPUs (AMD EPYC)."]}